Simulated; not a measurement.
{"reaction": "MoH2Cp2 + HOSiH2OSiH2OH → MoH(OSiH2OSiH2OH)Cp2 + H2", "site": "HOSiH2OSiH2OH stands for a pair of neighbouring silanols. The surface is silica.", "what": "Exchange. It was sought as a relay, in which the first OH binds to the molecule's centre and gives its H to the second OH, which gives its own to the ligand.", "abbreviations": {"Cp": "cyclopentadienyl, C5H5"}, "about": "In area-selective deposition, unwanted growth often starts at a few sites or flaws of the surface that should stay bare. This is one first reaction at such a site, of a precursor, a fragment of one, an inhibitor, a co-reactant or a by-product. The second reactant is a small molecule that stands for one site of a surface, and its other groups only cap the bonds that would go on into the solid. It's free in the gas, so it lacks the solid's stiffness, crowding and neighbouring sites, and a cap that bends round and binds can set a value or a trend. Each molecule is taken as a monomer, though some dimerise, as many of Al's do. The entropies and rates are those of two free molecules, so they don't give a chance of sticking to a surface. The reaction was listed by rule, so the same pair may react faster in another way, and its molecules may never have been made. A complex may be held by a cap, and needn't be the lowest. Formulas show which atoms were joined at the start, and no multiple bonds.", "method": {"program": "PySCF 2.15.1, in Gaussian basis sets with density fitting. Elements beyond Kr have scalar-relativistic core potentials, and lighter ones no relativity.", "search": "The learned potential OrbMol-v2 searched each molecule's shapes, conformers and spins. It sought the path from random guesses with the bonds half made, and by drawing the free molecules together, and followed each saddle down on both sides. Isomers of one complex are taken to interconvert freely.", "structures": "The lowest few forms of each molecule and the lowest path's saddles were relaxed in ωB97X-D3(BJ), in def2-TZVP with def2-SVP on C and H. So were that path's intermediates, and the reactants' complex and the deepest one where the potential binds them by over 34 kJ/mol, in one whole spin. That functional also gave the harmonic vibrations (by finite differences), the dipoles, the Mayer bond orders and the Hirshfeld charges, whose free atoms are spherical, spin-restricted Hartree–Fock ones.", "energies": "Single points on those structures in def2-TZVPD, with no counterpoise correction. ωB97M-V is the main method, and each molecule has the spin that is lowest in it. Open shells are unrestricted, and so is a singlet saddle, pair's complex or molecule with a partly filled d shell, where ωB97X-D3(BJ) finds that lower. Those states were tested for stability only in that functional, from which the others start. The d⁰ molecules of Cr, Ru and Os were tested too, unless a doubt says otherwise, but are taken as open shells only where all four functionals prefer that by 8 kJ/mol or more, since exact exchange favours it. Other singlet molecules are restricted and untested. r²SCAN has no exact exchange, and usually puts barriers too low. Spin–orbit coupling is left out, but for the levels of free O, OH and halogen atoms, which are from separate first-order PBE0 runs in our DFT code.", "thermal_terms": "Ideal gases at 1 bar, of rigid rotors with unscaled harmonic vibrations, each in one conformer. The entropy of modes under about 100 cm⁻¹ is damped by Grimme's formula. All the methods share these terms."}, "known_errors": ["Against measurements on small molecules, ωB97M-V missed three of our five marks. Its reaction enthalpies are off by 7 kJ/mol on average (8%) in 27 cases with no transition metal, which passed, and by 20 (24%) in 14 with one, which missed. Its 16 rates of abstraction are off threefold on average, which passed. Its 12 other rates are off twentyfold, and their changes between like cases by 106%, which missed. The worst are its only two of transition metals: Ti(NMe2)4 with NH3 is ten million times too slow, for no known reason, and Fe(CO)4 with H2, which changes spin, 20,000 times too fast. Its 20 activation energies are off by 7 kJ/mol (42%), which missed. In that order CCSD(T), which lacks that Ti case, is off by 6%, 16%, elevenfold, eightfold and 21%. Four more cases have no calculated rate. Nearly all the rates are of silanes and germanes, and none is of Mo, W, Ru, Rh or Ir, nor of an exchange between centres, a silylation, an addition to an oxo or a transfer of O.", "In 47 random cases with a rate, most of them small, a separate search from other random starts gave one over ten times higher in 1 (2%), by 300,000 times, and over ten times lower in 2.", "DFT refines only the potential's lowest saddle for a stage, unless that fails. ", "No site's model was checked against a measurement on a surface. So a small difference between two sites may be chance."], "molecules": {"MoH2Cp2": {"spin": "singlet", "reacting_bonds": ["Mo–H 1.67 Å, order 0.84"], "charges_e": ["Mo +0.35"], "dipole_D": 1.38, "symmetry_number": 2}, "HOSiH2OSiH2OH": {"spin": "singlet", "reacting_bonds": ["H–O 0.97 Å, order 0.93", "H–O 0.96 Å, order 0.94"], "dipole_D": 2.44, "symmetry_number": 1}, "MoH(OSiH2OSiH2OH)Cp2": {"spin": "singlet", "reacting_bonds": ["Mo–O 2.07 Å, order 0.56", "H–O 0.98 Å, order 0.90"], "charges_e": ["Mo +0.51"], "dipole_D": 6.97, "symmetry_number": 1}, "H2": {"spin": "singlet", "reacting_bonds": ["H–H 0.76 Å, order 1.00"], "dipole_D": 0.0, "symmetry_number": 2}}, "run_times": ["search over shapes, conformers and spins, with the learned potential OrbMol-v2, 3 runs (2 to 23 atoms): 12 to 127 s each on 4 vCPUs (Intel Xeon).", "ωB97X-D3(BJ) relaxations and vibrations, and single points in four functionals, in PySCF, 2 runs (11 to 23 atoms): 267 to 2,501 s each on 8 vCPUs (AMD EPYC).", "search over shapes, conformers and spins, with the learned potential OrbMol-v2 (32 atoms): 400 s on 16 vCPUs (AMD EPYC).", "ωB97X-D3(BJ) relaxations and vibrations, and single points in four functionals, in PySCF (32 atoms): 5,970 s on 32 vCPUs (AMD EPYC).", "ωB97X-D3(BJ) relaxations and vibrations, and single points in four functionals, in PySCF (2 atoms): 8 s on 4 vCPUs (AMD EPYC).", "search for a reaction's path, with the learned potential OrbMol-v2, 2 runs (34 atoms): 2,368 to 3,142 s each on 16 vCPUs (AMD EPYC, Intel Xeon).", "ωB97X-D3(BJ) saddle search and vibrations, and single points in four functionals, in PySCF, 2 runs (34 atoms): 4,601 to 12,344 s each on 32 vCPUs (AMD EPYC).", "ωB97X-D3(BJ) relaxation of a complex, its vibrations, and single points in four functionals, in PySCF, 2 runs (34 atoms): 4,534 to 5,146 s each on 32 vCPUs (AMD EPYC)."]}